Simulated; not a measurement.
{"reaction": "Zr(N(CH3)2)4 + AlCl3 → Zr(N(CH3)2)3Cl + Al(N(CH3)2)Cl2", "what": "Exchange of ligands in the gas: N(CH3)2 on Zr changes places with Cl on the Al of AlCl3.", "about": "One reaction of two uncharged molecules in the gas. The first is a precursor for atomic layer or chemical vapour deposition, a fragment of one or the product of its earlier exchanges, and the other a co-reactant, etchant, by-product or radical that it may meet. Such reactions run where doses overlap, and are only analogues of those on a surface. The reaction was listed by rule, so the same pair may react faster in another way, and its molecules may never have been made. Each is taken as a monomer, though some, such as BH3 and many of Al's, dimerise. Formulas show which atoms are joined, and no multiple bonds.", "method": {"program": "PySCF 2.15.1, in Gaussian basis sets with density fitting. Elements beyond Kr have scalar-relativistic core potentials, and lighter ones no relativity.", "search": "The learned potential OrbMol-v2 searched each molecule's shapes, conformers and spins. It sought the path from random guesses with the bonds half made, and by drawing the free molecules together, and followed each saddle down on both sides. Isomers of one complex are taken to interconvert freely.", "structures": "The lowest few forms of each molecule and the lowest path's saddles were relaxed in ωB97X-D3(BJ), in def2-TZVP with def2-SVP on C and H. So were that path's intermediates, and the reactants' complex and the deepest one where the potential binds them by over 34 kJ/mol, in one whole spin. That functional also gave the harmonic vibrations (by finite differences), the dipoles, the Mayer bond orders and the Hirshfeld charges, whose free atoms are spherical, spin-restricted Hartree–Fock ones.", "energies": "Single points on those structures in def2-TZVPD, with no counterpoise correction. ωB97M-V is the main method, and each molecule has the spin that is lowest in it. Open shells are unrestricted, and so is a singlet saddle, pair's complex or molecule with a partly filled d shell, where ωB97X-D3(BJ) finds that lower. Those states were tested for stability only in that functional, from which the others start. The d⁰ molecules of Cr, Ru and Os were tested too, unless a doubt says otherwise, but are taken as open shells only where all four functionals prefer that by 8 kJ/mol or more, since exact exchange favours it. Other singlet molecules are restricted and untested. r²SCAN has no exact exchange, and usually puts barriers too low. Spin–orbit coupling is left out, but for the levels of free O, OH and halogen atoms, which are from separate first-order PBE0 runs in our DFT code.", "thermal_terms": "Ideal gases at 1 bar, of rigid rotors with unscaled harmonic vibrations, each in one conformer. The entropy of modes under about 100 cm⁻¹ is damped by Grimme's formula. All the methods share these terms.", "rates": "Transition-state theory from the free reactants over each saddle, with Eckart's tunnelling. That is in series with their meeting, as hard spheres 5 Å across, and with the products' parting, by detailed balance with such a meeting (or for a single product, with its falling apart at kT/h). They're forward rates, in the limit of high pressure, with any complex in a steady state. An error of 10 kJ/mol changes one eightfold at 300 °C. The shared entropies' error can be tenfold too, and isn't in the spread."}, "known_errors": ["Against measurements on small molecules, ωB97M-V missed three of our five marks. Its reaction enthalpies are off by 7 kJ/mol on average (8%) in 27 cases with no transition metal, which passed, and by 20 (24%) in 14 with one, which missed. Its 16 rates of abstraction are off threefold on average, which passed. Its 12 other rates are off twentyfold, and their changes between like cases by 106%, which missed. The worst are its only two of transition metals: Ti(NMe2)4 with NH3 is ten million times too slow, for no known reason, and Fe(CO)4 with H2, which changes spin, 20,000 times too fast. Its 20 activation energies are off by 7 kJ/mol (42%), which missed. In that order CCSD(T), which lacks that Ti case, is off by 6%, 16%, elevenfold, eightfold and 21%. Four more cases have no calculated rate. Nearly all the rates are of silanes and germanes, and none is of Mo, W, Ru, Rh or Ir, nor of an exchange between centres, a silylation, an addition to an oxo or a transfer of O.", "In 47 random cases with a rate, most of them small, a separate search from other random starts gave one over ten times higher in 1 (2%), by 300,000 times, and over ten times lower in 2.", "DFT refines only the potential's lowest saddle for a stage, unless that fails. "], "molecules": {"Zr(N(CH3)2)4": {"spin": "singlet", "reacting_bonds": ["Zr–N 2.05 Å, order 0.90"], "charges_e": ["Zr +0.67"], "dipole_D": 0.02, "symmetry_number": 2}, "AlCl3": {"spin": "singlet", "reacting_bonds": ["Al–Cl 2.07 Å, order 1.27"], "charges_e": ["Al +0.54"], "dipole_D": 0.0, "symmetry_number": 6}, "Zr(N(CH3)2)3Cl": {"spin": "singlet", "reacting_bonds": ["Zr–Cl 2.42 Å, order 0.97"], "charges_e": ["Zr +0.62"], "dipole_D": 3.39, "symmetry_number": 3}, "Al(N(CH3)2)Cl2": {"spin": "singlet", "reacting_bonds": ["Al–N 1.75 Å, order 1.25"], "charges_e": ["Al +0.55"], "dipole_D": 2.37, "symmetry_number": 2}}, "reaction_enthalpy_at_298_K_kJ_mol": {"ωB97M-V": -69.5, "PW6B95-D3(BJ)": -71.6, "PBE0-D3(BJ)": -68.5, "r²SCAN-D4": -70.2, "range": "3.1 kJ/mol, 4% of their mean size", "signs": "agree"}, "of_which_zero_point_kJ_mol": 6.4, "reaction_entropy_at_298_K_J_mol_K": -3.0, "ωB97M-V_reaction_free_energy_at_1_bar_kJ_mol": {"100 °C": -68.8, "200 °C": -69.2, "300 °C": -69.6, "400 °C": -70.1}, "paths": [{"whole_spin": "singlet", "tries": 100, "path": "The lowest found. A lower one may exist.", "stages": [{"no_barrier": "On the potential the free products can fall together into the reactants' complex with no barrier. ωB97X-D3(BJ) single points at 27 places on that approach, from +7 to -172 kJ/mol over those molecules in their lowest spins, show none over 4 kJ/mol, though one between two of them wouldn't show, and that functional and basis tend to bind more than ωB97M-V does."}], "lowest_complexes_found": [{"what": "the products' complex", "enthalpy_over_the_free_reactants_at_298_K_kJ_mol": {"ωB97M-V": -277.2, "PW6B95-D3(BJ)": -278.9, "PBE0-D3(BJ)": -269.7, "r²SCAN-D4": -261.0, "range": "17.9 kJ/mol, 7% of their mean size", "signs": "agree"}, "entropy_at_298_K_J_mol_K": -225.8, "parting": ["Zr–N 2.37 Å, order 0.40", "Al–Cl 4.81 Å, order 0.00"], "forming": ["Zr–Cl 2.44 Å, order 1.02", "Al–N 1.89 Å, order 0.74"], "other_bonds_between_the_two": ["N–Al 1.89 Å, order 0.71"], "charge_on_the_first_reactants_atoms_e": 0.33}, {"what": "an intermediate with both the old and the new bonds, off the path that was found", "enthalpy_over_the_free_reactants_at_298_K_kJ_mol": {"ωB97M-V": -218.1, "PW6B95-D3(BJ)": -222.0, "PBE0-D3(BJ)": -215.4, "r²SCAN-D4": -210.1, "range": "11.9 kJ/mol, 5% of their mean size", "signs": "agree"}, "entropy_at_298_K_J_mol_K": -202.9, "parting": ["Zr–N 2.27 Å, order 0.48", "Al–Cl 2.18 Å, order 0.86"], "forming": ["Zr–Cl 2.80 Å, order 0.39", "Al–N 1.89 Å, order 0.70"], "charge_on_the_first_reactants_atoms_e": 0.19}]}], "rates": {"no_saddle": "The methods enter only by the reaction's free energy, so their agreement says nothing of the rate's error.", "°C": [100, 200, 300, 400], "log10_rate_constant_cm3_per_molecule_and_s": {"hard spheres": [-9.6, -9.6, -9.5, -9.5]}, "ωB97M-V_log10_chance_per_collision": [0.0, 0.0, 0.0, 0.0], "ωB97M-V_limited_at_300_°C_by": "the reactants' meeting, so this is only a ceiling, and the need to line up can make the real rate far lower"}, "doubts": ["Some of these results are doubtful; see the notes after them."], "notes_on_the_results": {"doubts": ["At 100 °C and 1 bar a complex's free energy in ωB97M-V is 125 kJ/mol under both the free reactants' and the products'. So once collisions have cooled it the pair can be held there, and the products may come far more slowly than this rate, which counts only free reactants."]}, "run_times": ["search over shapes, conformers and spins, with the learned potential OrbMol-v2, 2 runs (29 to 37 atoms): 122 to 177 s each on 16 vCPUs (AMD EPYC).", "ωB97X-D3(BJ) relaxations and vibrations, and single points in four functionals, in PySCF, 2 runs (29 to 37 atoms): 2,908 to 5,723 s each on 16 vCPUs (AMD EPYC).", "search over shapes, conformers and spins, with the learned potential OrbMol-v2, 2 runs (4 to 12 atoms): 13 to 36 s each on 4 vCPUs (AMD EPYC).", "ωB97X-D3(BJ) relaxations and vibrations, and single points in four functionals, in PySCF (4 atoms): 68 s on 4 vCPUs (AMD EPYC).", "ωB97X-D3(BJ) relaxations and vibrations, and single points in four functionals, in PySCF (12 atoms): 352 s on 8 vCPUs (AMD EPYC).", "search for a reaction's path, with the learned potential OrbMol-v2 (41 atoms): 2,332 s on 16 vCPUs (AMD EPYC).", "ωB97X-D3(BJ) single points along a path, in PySCF (41 atoms): 1,946 s on 32 vCPUs (AMD EPYC).", "ωB97X-D3(BJ) relaxation of a complex, its vibrations, and single points in four functionals, in PySCF, 2 runs (41 atoms): 9,998 to 23,553 s each on 32 vCPUs (AMD EPYC)."]}